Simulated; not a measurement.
{"material": "P2₁/m MoTe₂(001) on R-3 BaSnF₆(11-20)", "family": "metals on semiconductors and insulators", "design": {"substrate": "BaSnF6", "film": "MoTe2 P2_1/m", "fit": 1}, "method": "One abrupt interface between two stoichiometric slabs in vacuum, at 0 K, with the film strained to the substrate. Indices are on the axes of each space group's standard setting. Each crystal was relaxed beforehand in r²SCAN+rVV10 in VASP. The learned potential PET-MAD ranked its faces and endings, and with D3 chose the arrangement, and but for magnetic metals and some other magnets set the film's thinning and inner displacements and each slab's far face, which DFT holds as they are. r²SCAN+rVV10 in our DFT code (PAW, 480 eV, dipole correction) relaxed up to 6 Å on each side of the interface, and the same atoms of each slab alone, for up to three pairs of endings. The values are those of the pair with the highest work of separation less the cost of its two cuts, which is the potential's less what the bare slabs gain in DFT. Band edges are those of the unstrained bulk crystals in HSE06, plus any spin–orbit shift from r²SCAN in VASP, lined up by the atoms' potentials in each slab's middle, and followed to the interface along any field there.", "check_against_measurements": {"summary": "The barriers were compared with published measurements on 249 pairs, whatever face was measured and with a pair's two barriers related by its measured gap, and were 0.45 eV off for electrons and 0.53 for holes (root mean square), with the largest misses on wide gaps. Their differences between two substrates under one metal beat predicting none, though for electrons only narrowly without the gaps of over 5 eV, but those between two metals on one substrate didn't: they were 0.44 eV off against 0.38, though 70% of those measured at 0.2 eV or more had the right sign. The works were compared with those of 62 pairs, mostly from liquid drops on ceramics or glass and then raised by 28% (the median by which the solid metals' calculated surface energies exceed their liquids' measured surface tensions), and were 0.76 J/m² too high on average, most of all on nitrides, SiC and diamond, and their differences were worse than predicting none (1.04 against 0.54 J/m²). The dipole is unchecked. Where two metals' barriers were calculated to differ by 0.65 eV or more, the measured difference was typically a third of that, so a ranking of metals is the calculation's, and may not hold in real contacts. The 25 electron barriers that were calculated at 0.6 eV or less, with 1.5 eV or more for holes, were 0.5 eV too low on average. About a fifth of the library was added after this comparison: most of its magnets, ordered alloys and semimetals, every crystal of over 24 atoms, and those with Pr, Nd or a noble gas. Eleven electron barriers with those metals, seven of them Cr's, were then 0.77 eV off, or 0.43 without Cr on BN, which was 2.2 eV too low. Three more were stopped unfinished.", "properties": {"electron barrier": {"bar": "missed, with an error in a change of substrate of 0.63 eV, against a bar of 0.40 and 1.31 for predicting no change", "least_change_taken_as_resolved": "0.65 eV"}, "hole barrier": {"bar": "missed, with an error in a change of substrate of 0.80 eV, against a bar of 0.40 and 1.71 for predicting no change", "least_change_taken_as_resolved": "0.8 eV"}}, "failed": {"a barrier's change between two metals on one substrate": "an error of 0.44 eV, against a bar of 0.40 and 0.38 for predicting no change", "work of separation": "an error in a change of 1.04 J/m², against a bar of 0.45 and 0.54 for predicting no change"}}, "known_limit": "Against measurements of liquid metals on crystals with a gap, this method's works of separation did worse than predicting no change. They are those of ideal, clean faces, and can be many times the measured ones, above all on diamond, SiC and nitrides.", "warnings": ["Nothing tests how far the two crystals would react in time, or whether this interface could be grown. Other faces, endings or oxygen contents can give very different values."], "caution": "Some of these results are doubtful; see the notes after them.", "substrate": {"formula": "BaSnF6", "space_group": "R-3", "lattice_lengths_A": [7.32, 7.32, 7.318], "face": "(11-20)", "cells_in_the_ending": 1, "outer_planes_before_relaxing": "F, F at 0.4 Å, F at 1.1 Å, BaSn at 1.5 Å", "on_the_relaxed_bare_face": "each element's outermost atom lies at a depth of 0.0 Å for F, 1.4 Å for Sn and 1.6 Å for Ba", "hse06_gap_eV": 7.75, "r2scan_rvv10_gap_without_spin_orbit_coupling_eV": 6.27, "spin_orbit_coupling_included": true, "bare_ionisation_energy_eV": 11.16, "bare_electron_affinity_eV": 3.41}, "film": {"formula": "MoTe2", "space_group": "P2_1/m", "lattice_lengths_A": [6.331, 3.497, 14.167], "face": "(001)", "cells_in_the_ending": 1, "outer_planes_before_relaxing": "Te, Te at 0.6 Å, Mo₂ at 2.1 Å", "on_the_relaxed_bare_face": "each element's outermost atom lies at a depth of 0.0 Å for Te and 1.9 Å for Mo", "note": "The lattice lengths are the unstrained crystal's, and the bare levels the strained film's.", "bare_work_function_eV": 4.72}, "fit": "4 cells of MoTe₂(001) on 3 of BaSnF₆(11-20), with [010] along [0001], in 92.8 Å² and 168 atoms; the film is strained by +4.6% and +0.1% in the plane and −3.6% along its normal", "values": {"electron_barrier_eV": 1.45, "hole_barrier_eV": 6.3, "work_of_separation_J_per_m2": 0.23, "shortest_distance_across_A": 3.04, "interface_dipole_eV": -0.14}, "standard_errors": {}, "definitions": {"electron_barrier_eV": "The substrate's conduction edge less the Fermi level.", "hole_barrier_eV": "The Fermi level less the substrate's valence edge.", "work_of_separation_J_per_m2": "The energy to part the interface into two relaxed slabs, with the film still strained.", "shortest_distance_across_A": "The shortest distance between an atom of the substrate and one of the film.", "interface_dipole_eV": "How far joining raises the film's levels against the substrate's, from where a common vacuum level puts them."}, "search": ["the learned potential PET-MAD, with D3's dispersion, relaxed 64 placings of 2 pairs of endings, and has a work of separation of 0.29 J/m² for this one", "BaSnF₆ ends, before relaxing and in one cell of its face, in F, F at 0.4 Å, F at 1.1 Å, BaSn at 1.5 Å", "MoTe₂ ends, before relaxing and in one cell of its face, in Te, Te at 0.6 Å, Mo₂ at 2.1 Å"], "other_endings": ["in the same DFT with MoTe₂ ending in another arrangement of the same planes, which ranks 0.01 J/m² behind: electron barrier 1.44 eV, hole barrier 6.31 eV, dipole −0.14 eV and work of separation 0.23 J/m², with a bare work function of 4.72 eV for MoTe₂ and Te–F nearest across (its joined cell's furthest atom, of F, moved 0.30 Å)", "another pair of endings ties with the first, in this ranking or in the potential's alone, so its values could have come first"], "bonding": "shortest distance across 3.04 Å (Te–F, the film's atom first); contacts within 1.17 times their covalent radii and 0.7 Å of both atoms' shortest: none", "structure": {"cell_A": [[3.659, 6.338, 0.0], [-10.981, 6.338, 0.0], [0.0, 0.0, 44.8]], "symbols": "F F F Ba Sn F F F F F F Ba Sn F F F F F F Ba Sn F F F F F F Ba Sn F F F F F F Ba Sn F F F F F F Ba Sn F F F F F F Ba Sn F F F F F F Ba Sn F F F F F F Ba Sn F F F F F F Ba Sn F F F F F F Ba Sn F F F F F F Ba Sn F F F F F F Ba Sn F F F F F F Ba Sn F F F F F F Ba Sn F F F Te Te Mo Mo Te Te Te Te Mo Mo Te Te Te Te Mo Mo Te Te Te Te Mo Mo Te Te Te Te Mo Mo Te Te Te Te Mo Mo Te Te Te Te Mo Mo Te Te Te Te Mo Mo Te Te", "substrate_atoms": 120, "positions_from_the_learned_potential_A": [[-5.25, 8.47, 7.04], [-6.45, 3.86, 7.34], [-5.06, 11.33, 8.02], [-6.08, 6.33, 8.61], [-4.3, 9.52, 8.39], [-3.48, 7.75, 8.82], [-5.79, 9.0, 9.59], [-3.37, 10.38, 9.95], [-9.48, 5.48, 10.71], [-2.09, 6.84, 11.13], [-4.34, 8.13, 11.78], [-1.84, 9.51, 12.14], [-8.54, 6.33, 12.22], [-4.2, 10.86, 12.62], [-6.46, 12.16, 13.29], [-2.71, 7.21, 13.71], [-5.22, 8.63, 14.37], [-6.36, 3.68, 14.78], [-8.61, 4.98, 15.45], [-6.1, 6.34, 15.87], [-4.27, 9.51, 15.87], [-3.59, 7.69, 16.28], [-5.85, 8.99, 16.95], [-6.98, 4.04, 17.37], [-5.83, 11.8, 18.03], [-2.09, 6.85, 18.44], [-4.34, 8.15, 19.11], [-5.5, 3.17, 19.51], [-8.54, 6.34, 19.5], [-7.86, 4.55, 19.97], [-10.1, 5.84, 20.62], [-2.76, 7.21, 21.04], [-5.2, 8.68, 21.86], [-6.4, 3.69, 22.17], [-5.01, 11.31, 23.01], [-6.1, 6.37, 23.09], [-4.21, 9.51, 23.38], [-3.51, 7.68, 23.74], [-5.7, 8.9, 24.51], [-6.88, 4.2, 24.75], [0.85, 2.13, 7.04], [-7.67, 10.2, 7.34], [1.04, 4.99, 8.02], [-7.3, 12.66, 8.61], [1.8, 3.18, 8.39], [-8.36, 7.75, 8.82], [0.31, 2.67, 9.59], [-8.25, 10.38, 9.95], [0.28, 5.48, 10.71], [-6.97, 6.84, 11.13], [-9.22, 8.13, 11.78], [-6.72, 9.51, 12.14], [1.22, 6.33, 12.22], [1.9, 4.52, 12.62], [-0.36, 5.83, 13.29], [-7.59, 7.21, 13.71], [0.88, 2.3, 14.37], [-7.58, 10.02, 14.78], [1.15, 4.98, 15.45], [3.66, 6.34, 15.87], [1.83, 3.17, 15.87], [-8.47, 7.69, 16.28], [0.26, 2.66, 16.95], [-8.2, 10.38, 17.37], [0.27, 5.47, 18.03], [-6.97, 6.85, 18.44], [-9.22, 8.15, 19.11], [-6.71, 9.52, 19.52], [1.22, 6.34, 19.5], [1.9, 4.55, 19.97], [-0.36, 5.83, 20.6], [-7.61, 7.2, 21.04], [0.94, 2.31, 21.82], [-7.61, 10.07, 22.15], [1.01, 4.94, 22.92], [0.01, 0.06, 23.08], [-9.1, 9.54, 23.33], [-8.28, 7.78, 23.76], [0.42, 2.51, 24.45], [-8.18, 10.66, 24.68], [-0.37, 8.47, 7.04], [-1.57, 3.86, 7.34], [-3.84, 4.99, 8.02], [-1.2, 6.33, 8.61], [-3.08, 3.18, 8.39], [-2.26, 1.41, 8.82], [-4.57, 2.67, 9.59], [-2.15, 4.04, 9.95], [-4.6, 5.48, 10.71], [2.79, 6.84, 11.13], [0.54, 8.13, 11.78], [-0.62, 3.17, 12.14], [-3.66, 6.33, 12.22], [-2.98, 4.52, 12.62], [-5.24, 5.83, 13.29], [-1.49, 0.87, 13.71], [-0.34, 8.63, 14.37], [-1.48, 3.68, 14.78], [-3.73, 4.98, 15.45], [-1.22, 6.34, 15.87], [-3.05, 3.17, 15.87], [1.29, 7.69, 16.28], [-0.97, 8.99, 16.95], [-2.1, 4.04, 17.37], [-4.61, 5.47, 18.03], [-0.87, 0.51, 18.44], [-3.12, 1.81, 19.11], [-0.61, 3.17, 19.5], [-3.66, 6.34, 19.5], [-2.98, 4.55, 19.98], [-5.23, 5.85, 20.62], [2.15, 7.2, 21.04], [-0.3, 8.59, 21.71], [-1.52, 3.64, 22.13], [-3.82, 4.9, 22.92], [-1.29, 6.3, 23.05], [-3.05, 3.09, 23.26], [1.37, 7.65, 23.73], [-0.96, 8.77, 24.25], [-2.11, 4.05, 24.7], [0.24, 4.59, 37.76], [-7.11, 10.94, 37.17], [1.7, 5.86, 35.85], [-6.69, 8.58, 35.65], [-8.84, 9.83, 34.37], [0.26, 6.69, 33.74], [-7.74, 11.35, 30.99], [-0.33, 4.89, 30.52], [1.78, 3.51, 29.21], [-6.21, 10.62, 28.94], [1.44, 5.97, 27.76], [-7.66, 9.09, 27.19], [-5.26, 7.76, 37.76], [-1.62, 7.77, 37.17], [-3.79, 9.02, 35.85], [-1.2, 5.42, 35.65], [-3.35, 6.66, 34.37], [-5.23, 9.86, 33.74], [-2.19, 8.09, 31.22], [-5.9, 8.16, 30.34], [-3.6, 7.02, 29.19], [-0.8, 7.18, 29.07], [-4.06, 9.25, 27.63], [-2.23, 6.12, 27.05], [-1.59, 1.42, 37.76], [-8.94, 7.77, 37.17], [-0.13, 2.69, 35.85], [-8.51, 5.42, 35.65], [-10.67, 6.66, 34.37], [-1.57, 3.52, 33.74], [-9.49, 8.07, 31.17], [-2.18, 1.84, 30.39], [0.06, 0.67, 29.14], [-8.15, 7.11, 29.01], [-0.41, 2.94, 27.64], [-9.59, 6.06, 26.96], [-7.08, 4.59, 37.76], [-3.45, 4.6, 37.17], [-5.62, 5.86, 35.85], [-3.02, 2.25, 35.65], [-5.18, 3.5, 34.37], [-7.06, 6.69, 33.74], [-4.11, 5.03, 31.03], [-7.69, 4.86, 30.51], [-5.56, 3.52, 29.23], [-2.54, 4.3, 29.01], [-5.85, 5.96, 27.75], [-3.97, 2.82, 27.23]], "relaxed_positions_A": [[-5.25, 8.47, 7.04], [-6.45, 3.86, 7.34], [-5.06, 11.33, 8.02], [-6.08, 6.33, 8.61], [-4.3, 9.52, 8.39], [-3.48, 7.75, 8.82], [-5.79, 9.0, 9.59], [-3.37, 10.38, 9.95], [-9.48, 5.48, 10.71], [-2.09, 6.84, 11.13], [-4.34, 8.13, 11.78], [-1.84, 9.51, 12.14], [-8.54, 6.33, 12.22], [-4.2, 10.86, 12.62], [-6.46, 12.16, 13.29], [-2.71, 7.21, 13.71], [-5.22, 8.63, 14.37], [-6.36, 3.68, 14.78], [-8.61, 4.98, 15.45], [-6.1, 6.34, 15.87], [-4.27, 9.51, 15.87], [-3.59, 7.69, 16.28], [-5.85, 8.99, 16.95], [-6.98, 4.04, 17.37], [-5.83, 11.8, 18.03], [-2.09, 6.85, 18.44], [-4.34, 8.15, 19.11], [-5.49, 3.17, 19.56], [-8.54, 6.35, 19.51], [-7.87, 4.55, 19.94], [-10.1, 5.85, 20.61], [-2.73, 7.19, 21.03], [-5.19, 8.67, 21.79], [-6.41, 3.68, 22.11], [-5.02, 11.31, 22.92], [-6.11, 6.37, 23.15], [-4.24, 9.51, 23.33], [-3.55, 7.68, 23.69], [-5.76, 8.9, 24.39], [-6.91, 4.2, 24.67], [0.85, 2.13, 7.04], [-7.67, 10.2, 7.34], [1.04, 4.99, 8.02], [-7.3, 12.66, 8.61], [1.8, 3.18, 8.39], [-8.36, 7.75, 8.82], [0.31, 2.67, 9.59], [-8.25, 10.38, 9.95], [0.28, 5.48, 10.71], [-6.97, 6.84, 11.13], [-9.22, 8.13, 11.78], [-6.72, 9.51, 12.14], [1.22, 6.33, 12.22], [1.9, 4.52, 12.62], [-0.36, 5.83, 13.29], [-7.59, 7.21, 13.71], [0.88, 2.3, 14.37], [-7.58, 10.02, 14.78], [1.15, 4.98, 15.45], [3.66, 6.34, 15.87], [1.83, 3.17, 15.87], [-8.47, 7.69, 16.28], [0.26, 2.66, 16.95], [-8.2, 10.38, 17.37], [0.27, 5.47, 18.03], [-6.97, 6.85, 18.44], [-9.22, 8.15, 19.11], [-6.7, 9.51, 19.57], [1.21, 6.35, 19.51], [1.89, 4.55, 19.94], [-0.36, 5.84, 20.59], [-7.6, 7.19, 21.03], [0.94, 2.31, 21.73], [-7.62, 10.06, 22.09], [1.0, 4.94, 22.81], [0.01, 0.07, 23.12], [-9.12, 9.55, 23.26], [-8.34, 7.77, 23.68], [0.37, 2.54, 24.33], [-8.2, 10.67, 24.59], [-0.37, 8.47, 7.04], [-1.57, 3.86, 7.34], [-3.84, 4.99, 8.02], [-1.2, 6.33, 8.61], [-3.08, 3.18, 8.39], [-2.26, 1.41, 8.82], [-4.57, 2.67, 9.59], [-2.15, 4.04, 9.95], [-4.6, 5.48, 10.71], [2.79, 6.84, 11.13], [0.54, 8.13, 11.78], [-0.62, 3.17, 12.14], [-3.66, 6.33, 12.22], [-2.98, 4.52, 12.62], [-5.24, 5.83, 13.29], [-1.49, 0.87, 13.71], [-0.34, 8.63, 14.37], [-1.48, 3.68, 14.78], [-3.73, 4.98, 15.45], [-1.22, 6.34, 15.87], [-3.05, 3.17, 15.87], [1.29, 7.69, 16.28], [-0.97, 8.99, 16.95], [-2.1, 4.04, 17.37], [-4.61, 5.47, 18.03], [-0.87, 0.51, 18.44], [-3.12, 1.81, 19.11], [-0.6, 3.17, 19.55], [-3.66, 6.34, 19.51], [-2.99, 4.55, 19.95], [-5.23, 5.85, 20.61], [2.17, 7.19, 21.02], [-0.29, 8.6, 21.66], [-1.54, 3.63, 22.08], [-3.83, 4.91, 22.85], [-1.29, 6.29, 23.1], [-3.07, 3.1, 23.22], [1.33, 7.65, 23.67], [-1.0, 8.78, 24.16], [-2.12, 4.08, 24.63], [0.41, 4.46, 37.84], [-6.94, 10.82, 37.25], [1.87, 5.73, 35.92], [-6.51, 8.46, 35.73], [-8.67, 9.71, 34.44], [0.43, 6.57, 33.81], [-7.76, 11.29, 31.17], [-0.39, 4.94, 30.54], [1.78, 3.66, 29.27], [-6.32, 10.45, 29.05], [1.36, 6.02, 27.73], [-7.75, 9.13, 27.16], [-5.08, 7.63, 37.84], [-1.45, 7.65, 37.25], [-3.62, 8.9, 35.92], [-1.02, 5.29, 35.73], [-3.18, 6.54, 34.44], [-5.06, 9.74, 33.81], [-2.27, 8.13, 31.21], [-5.91, 8.1, 30.54], [-3.7, 6.85, 29.3], [-0.82, 7.3, 29.09], [-4.12, 9.18, 27.75], [-2.26, 6.03, 27.18], [-1.42, 1.29, 37.84], [-8.77, 7.65, 37.25], [0.04, 2.56, 35.92], [-8.34, 5.29, 35.73], [-10.5, 6.54, 34.44], [-1.4, 3.4, 33.81], [-9.59, 8.12, 31.18], [-2.22, 1.77, 30.54], [-0.04, 0.5, 29.26], [-8.15, 7.27, 29.07], [-0.47, 2.86, 27.74], [-9.58, 5.99, 27.13], [-6.91, 4.46, 37.84], [-3.28, 4.48, 37.25], [-5.45, 5.73, 35.92], [-2.85, 2.12, 35.73], [-5.01, 3.37, 34.44], [-6.89, 6.57, 33.81], [-4.1, 4.96, 31.2], [-7.74, 4.92, 30.53], [-5.54, 3.67, 29.3], [-2.65, 4.13, 29.09], [-5.94, 6.02, 27.74], [-4.08, 2.85, 27.19]], "largest_force_eV_per_A": 0.039}, "notes_on_the_results": {"warnings": ["MoTe₂ has few states at its Fermi level, which its faces, strain or doping can therefore move, and it's calculated without spin–orbit coupling."]}, "run_times": ["structure search with the learned potential PET-MAD and D3 (168 atoms): 541 s on 16 vCPUs (Intel Xeon).", "r²SCAN+rVV10 potentials and edges of a bulk crystal in our DFT code (8 atoms): 6 s on 16 vCPUs (AMD EPYC).", "HSE06 band edges of a bulk crystal in our DFT code (8 atoms): 8 s on 16 vCPUs (AMD EPYC).", "r²SCAN+rVV10 relaxation of a slab in our DFT code, 5 runs (48 to 168 atoms): 67 to 1,175 s each on 16 vCPUs (AMD EPYC, Intel Xeon).", "r²SCAN+rVV10 single point of a slab in our DFT code, 3 runs (120 to 168 atoms): 118 to 504 s each on 60 vCPUs (AMD EPYC).", "r²SCAN+rVV10 single point of a slab in our DFT code, 2 runs (48 atoms): 82 to 133 s each on 16 vCPUs (AMD EPYC)."]}